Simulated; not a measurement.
{"formula": "La2YTe4", "space_group": "I-42d", "property": "orbital make-up of the electronic states", "method": {"name": "r²SCAN+rVV10, with Löwdin's projections of the states", "program": "our DFT code", "known_error": "In our tests on 61 crystals, our DFT code and VASP agreed within 0.05 eV on a centre and 1 point on a share nine times in ten, but another choice of orbitals often changes a share by 10 to 60% of itself, and typically moves a centre by 0.1 eV, or by 0.3 for an early metal's d and 0.7 for a metal's p."}, "notes": ["Our DFT code projects the states on free atoms' orbitals, made orthogonal by Löwdin's method, and our own script averages over energy, so counts and shares are approximate.", "A shell's centre is the mean energy of the middle 80% of its filled states, over all its element's atoms, and its marks are the means around their 10% and 90% points. Its count includes its share of the bonds, so a formally empty shell has one too.", "Energies are from the Fermi level, and states are counted down to −12 eV, or −17 for La 5d, Y 4d, Te 5s and Te 5p. A shell may have gaps between its marks, so its centre is a mean and needn't be a level. Weight in a distant band can pull a mark far out, and the centre too.", "Densities of states are of both spins, and are converged to about 5%, except beside narrow peaks and in dips. Those at the Fermi level are averaged over about 0.1 eV, so beside a steep edge they take in its tail.", "The rest of the states lies in shells that aren't named, such as most elements' outer s, or in no orbital, as between the atoms. Most metals' empty p shells aren't projected on, so their neighbours' counts and shares take in part of that weight.", "The d shells of La and Y are wide enough to take in part of the neighbours' states, so their weight in the filled states and at the Fermi level can be too high.", "The f shell of La is empty in the free atom, so its count is mixed in from other states, and its weight in the filled states and at the Fermi level depends much on the projection.", "These states are calculated without spin–orbit coupling, which would split Te 5p."], "values": {"filled_shells": {"La 5d": {"electrons_per_atom": 2.1, "centre_eV": null, "lower_mark_eV": null, "upper_mark_eV": -0.9}, "La 4f": {"electrons_per_atom": 0.2, "centre_eV": -2.5, "lower_mark_eV": -4.7, "upper_mark_eV": -0.1}, "Y 4d": {"electrons_per_atom": 1.9, "centre_eV": null, "lower_mark_eV": null, "upper_mark_eV": -0.8}, "Te 5s": {"electrons_per_atom": 1.7, "centre_eV": -12.33, "lower_mark_eV": -12.9, "upper_mark_eV": -11.2}, "Te 5p": {"electrons_per_atom": 4.5, "centre_eV": -4.0, "lower_mark_eV": -5.5, "upper_mark_eV": -2.5}}, "states_at_the_fermi_level_per_eV_per_atom": 0.8, "mean_states_per_eV_per_atom_in_ranges_from_the_fermi_level": {"−1.5 to 0 eV": 0.095, "−0.3 to 0 eV": 0.43, "0 to 0.3 eV": 1.17, "0 to 1.5 eV": 3.13}, "shares_at_the_fermi_level_percent": {"La 5d": 46, "Y 4d": 25, "La 4f": 13, "Te 5p": 7, "Te 5s": 2, "the rest": 7}, "states_at_the_fermi_level_per_eV_per_atom_of_its_element": {"La 5d": 1.3, "La 4f": 0.37, "Y 4d": 1.41, "Te 5s": 0.022, "Te 5p": 0.1}}, "structure": {"cell": {"a": 9.474, "c": 9.67}, "sites": [["La", "8d", 0.3805, 0.25, 0.125], ["Y", "4a", 0, 0, 0], ["Te", "16e", 0.0731, 0.1817, 0.2961]], "relaxed_in": "r²SCAN+rVV10", "starting_structure": "a guess, made by putting other elements into another crystal's structure, and relaxing or resizing it with learned potentials"}, "ground_state": {"method": "r²SCAN+rVV10", "program": "our DFT code", "energy_above_hull_meV_per_atom": 52, "magnetic_order": "none"}, "notes_on_the_results": {"notes": ["Part of La 5d lies far down, among the s bands, which pull its lower mark down to −10.1 eV, and can pull its centre too, which comes out at −4.11 eV, so neither is given as a value.", "Part of Y 4d lies far down, among the s bands, which pull its lower mark down to −9.7 eV, and can pull its centre too, which comes out at −3.90 eV, so neither is given as a value.", "Within 1.5 eV of the Fermi level the density of states, per eV and atom and averaged over about 0.1 eV, is highest (9.47) at +1.20 eV. It stays above half of that from +1.02 to +1.38 eV. Unaveraged, it is under 0.002, as in a gap or a very light band, from about −1.88 to −0.53 eV."]}, "run_times": {"this_property": ["Our DFT code, r²SCAN+rVV10 single point with density of states (14 atoms, 6×6×6 k-mesh, 10×10×10 k-mesh for the density of states): 2.1 min on 16 vCPUs (Intel Xeon)."]}}